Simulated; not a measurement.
{"property": "segregation of a dopant, solute or vacancy to a planar fault", "host": "BP", "host_structure": "zinc-blende", "fault": "coherent twin boundary on (1 1 1)", "guest": "interstitial He, neutral", "series": ["Interstitials at the coherent twin boundary on (1 1 1) in zinc-blende BP"], "definition": "A segregation energy is that of the cell with the guest at a site, less that with it at the reference, 8.2 Å from the fault's middle. A negative one means that the fault binds the guest. The twin is a rotated one, which keeps the crystal's polarity. The record is for this charge alone, which needn't be the stable one.", "method": "r²SCAN in VASP 6.6.1, with plane waves and PAW, in a fixed periodic cell of 336 sites, in which the faults lie 18 Å apart and the guest 11.1 Å from its images. The learned potential PET-MAD, which knows no charge, relaxed 35 starts, in the empty spheres and bonds near the fault and far from it. r²SCAN relaxed every atom from 8 starts, among them the potential's lowest forms, shaken and without symmetry. It took the PAW files P, B and He, and our own optimiser moved the atoms. Any Bader charges are critic2's, on VASP's grid, and any moments are within the PAW spheres. The plane waves had a cutoff of 520 eV, with Gaussian smearing of 0.01 eV, and energies are taken to zero width. The k-mesh was 2×2×1, shifted off Γ. Each final structure was run with and without spin, unless it had closed shells and a gap of over 0.4 eV, and the lower state kept. HSE06 and PBEsol repeated the main sites as single points on r²SCAN's structures, at 520 and 520 eV. The structures were scaled by 0.998 for PBEsol, which brings the pure host to that functional's own volume. HSE06 began from r²SCAN's spin, at the one k-point (¼, ¼, ¼) and with a coarser grid for the orbitals, and its energies add r²SCAN's change from those to its own mesh and grid. There is no spin–orbit coupling, and no vibration or temperature. Neighbours are listed out to 2.39 Å, or to 1.22 times the nearest one's distance if that is more. The clean fault's and the perfect crystal's values are from smaller cells, with their own meshes and cutoffs.", "known_errors": "No segregation energy has been checked against a measurement. Wider or longer cells moved ten guests' energies by 0.003 eV (3%) on average, and at most by 0.019. A search with about three times the starts, and harder shakes, changed one of 32 cases drawn at random by over 0.01 eV: an interstitial H, by 0.08. None of those guests had a lone pair. Any checks and tests that are quoted were made in another program, our DFT code, on like cells. On 33 cases in semiconductors, the two programs' segregation energies differed on average by 0.005 eV (2%) in r²SCAN and 0.004 (2%) in HSE06, and at most by 0.04 of 1.5 eV.", "segregation_energy_on_the_lowest_site_found_in_the_fault's_own_layers_eV": {"r2SCAN": -0.578, "HSE06": -0.551, "PBEsol": -0.522}, "agreement": "The methods agree on the sign. They span 0.056, or 10% of their mean size.", "sites": [{"height_ang": -0.03, "segregation_energy_eV": {"r2SCAN": -0.578, "HSE06": -0.551, "PBEsol": -0.522}, "r2SCAN": {"neighbours_ang": "3 B at 2.124, 3 P at 2.162, 3 P at 2.470, 3 B at 2.503", "bader_charge_e": -0.1, "gap_on_a_mesh_that_misses_the_band_edges_eV": 1.79}}, {"height_ang": 4.92, "segregation_energy_eV": {"r2SCAN": 0.004}, "r2SCAN": {"neighbours_ang": "4 B at 2.006, 6 P at 2.298", "bader_charge_e": -0.1, "gap_on_a_mesh_that_misses_the_band_edges_eV": 1.79}}, {"height_ang": -7.53, "segregation_energy_eV": {"r2SCAN": 0.202}, "r2SCAN": {"neighbours_ang": "4 P at 2.025, 6 B at 2.288", "bader_charge_e": -0.1, "gap_on_a_mesh_that_misses_the_band_edges_eV": 1.79}}, {"height_ang": -8.19, "role": "the reference", "stands_at_eV": 0.0, "r2SCAN": {"neighbours_ang": "4 B at 2.006, 6 P at 2.298", "bader_charge_e": -0.1, "gap_on_a_mesh_that_misses_the_band_edges_eV": 1.79}}, {"height_ang": 8.19, "segregation_energy_eV": {"r2SCAN": 0.202}, "r2SCAN": {"neighbours_ang": "4 P at 2.025, 6 B at 2.288", "bader_charge_e": -0.1, "gap_on_a_mesh_that_misses_the_band_edges_eV": 1.79}}], "relaxation_volume_at_the_reference_from_the_cell's_pressure_r2SCAN_ang3": 4.9, "clean_fault_r2SCAN": {"energy_mJ_per_m2": 18.8, "expansion_along_the_normal_ang": 0.023, "volume_for_each_site_ang3": 11.65}, "perfect_crystal_r2SCAN": {"space_group": "F-43m (216)", "unstrained_cell_to_which_the_indices_refer": {"a_ang": 4.532, "b_ang": 4.532, "c_ang": 4.532, "alpha": 90.0, "beta": 90.0, "gamma": 90.0}, "bulk_modulus_at_fixed_shape_and_sites_GPa": 170, "unstrained_gap_on_its_own_denser_mesh_eV": 1.44}, "structures_r2SCAN": {"about": "The atoms are those nearest the guest, in Å from it, with z along the fault's normal.", "cell_ang": [[9.614, -5.551, 0.0], [0.0, 11.101, 0.0], [0.0, 0.0, 36.678]], "at_a_height_of_-0.03_ang": ["He 0.000 0.000 0.000", "B 1.635 0.944 -0.971", "B 0.000 -1.889 -0.971", "B -1.635 0.944 -0.972", "P -1.643 0.948 1.036", "P 0.000 -1.897 1.037", "P 1.643 0.948 1.037", "P 1.613 -0.932 -1.622", "P -1.613 -0.932 -1.622", "P 0.000 1.862 -1.622", "B 0.000 1.855 1.680", "B 1.607 -0.929 1.680", "B -1.607 -0.928 1.680"], "at_the_reference": ["He 0.000 0.000 0.000", "B -1.637 0.945 -0.670", "B 0.000 -1.891 -0.670", "B 1.637 0.945 -0.670", "B 0.000 0.000 2.007", "P -1.624 -0.938 -1.329", "P -1.625 0.938 1.327", "P 0.000 1.875 -1.328", "P 0.000 -1.876 1.327", "P 1.624 -0.938 -1.329", "P 1.624 0.938 1.327"]}, "run_times": ["r²SCAN relaxation of the perfect crystal, in VASP (2 atoms): 55 s on 16 vCPUs (Intel Xeon).", "r²SCAN relaxation of a fault, with single points of it and of the perfect crystal, in VASP (28 atoms): 239 s on 32 vCPUs (AMD EPYC).", "a search of a guest's sites and forms on the learned potential PET-MAD (336 atoms): 372 s on 16 vCPUs (AMD EPYC).", "r²SCAN runs of the wide cell without a guest, in VASP, 2 runs (336 atoms): 1,359 to 25,003 s each on 32 vCPUs (AMD EPYC, Intel Xeon).", "r²SCAN relaxation and single point of a guest at one site, in VASP, 8 runs (337 atoms): 6,032 to 12,812 s each on 32 vCPUs (AMD EPYC).", "HSE06 single points on r²SCAN's structures, in VASP, 2 runs (337 atoms): 3,645 to 3,805 s each on 32 vCPUs (AMD EPYC).", "PBEsol search for the perfect crystal's volume, in VASP (2 atoms): 14 s on 16 vCPUs (AMD EPYC).", "PBEsol single points on r²SCAN's structures, in VASP, 2 runs (337 atoms): 689 to 1,084 s each on 32 vCPUs (AMD EPYC)."]}